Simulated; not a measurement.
{"property": "energy of a planar fault in a random alloy", "host": "Al", "host_structure": "fcc", "alloy": "Al(1−x)Si(x) at x = 0.083", "fault": "midpoint of the slip by 1/6[1 1 -2] on (1 1 1)", "series": ["The midpoint of the slip by 1/6[1 1 -2] on (1 1 1) in fcc Al(1−x)Si(x)", "The midpoint of the slip by 1/6[1 1 -2] on (1 1 1) in fcc Al with a guest on a twelfth of the sites of Al"], "definition": "The energy is the excess over the same cell before it slips, for each unit of area. The midpoint lies at or near the top of the slip's barrier. It's the mean over six planes, each slipped in turn, with no atoms changing places, and so with no segregation. The alloy is taken as random, in the host's structure, and needn't be stable so.", "method": "r²SCAN, with plane waves and PAW, in a leaning periodic cell of 72 atoms with no vacuum, and one fault in its 14 Å. The cell is a special quasirandom one of our own making, with as many guests in each plane, annealed so that their pairs, and the changes in those on slipping, are near a random alloy's. Its volume and atoms were relaxed. After each slip the atoms and the cell's height relaxed again, with each atomic plane's centre held sideways. The plane waves faded out smoothly about a cutoff of 300 eV, with Gaussian smearing of 0.2 eV, and energies are taken to zero width. It was relaxed on 4×4×3 k-points, and its energy is on 9×9×6. The DFT code's search for lower electronic states ran on each final structure, on the coarser mesh, and included magnetic ones. PBEsol and RPBE repeated every slip as single points on r²SCAN's structures, at 300 and 300 eV. The structures were scaled by 1.005 for PBEsol and 1.018 for RPBE, which brings the pure host to that functional's own volume. There is no spin–orbit coupling, and no vibration or temperature. r²SCAN took 3 such cells, from different seeds, and the energy is their mean. The other methods took the first alone, and add r²SCAN's change from that to the mean. The details below are the first's.", "known_errors": "The energy of slip hasn't been checked against measurements. Denser k-meshes moved three metallic alloys' energies by about 2 mJ/m² or less, which is up to a third of a small one. Six pure metals in this short cell were within 3 mJ/m² of their own records, which is 16% for Ag. Dilute cells from different seeds can be alike, and then understate the error. ", "fault_energy_mJ_per_m2": {"r2SCAN": 171, "PBEsol": 134, "RPBE": 120}, "agreement": "The methods agree on the sign. They span 51, or 36% of their mean size.", "by_cell_r2SCAN_mJ_per_m2": [172, 172, 169], "by_slip_mJ_per_m2": {"r2SCAN": [180, 163, 178, 168, 169, 177], "PBEsol": [142, 128, 138, 132, 132, 138], "RPBE": [128, 114, 124, 118, 118, 124]}, "standard_deviation_of_single_slips_r2SCAN_mJ_per_m2": 6.9, "at_the_fault_r2SCAN": {"on_the_coarser_mesh_mJ_per_m2": 192, "expansion_along_the_normal_ang": 0.11, "bonds_across_a_plane": {"Al–Al": {"count": 21.3, "mean_ang": 2.798}, "Al–Si": {"count": 3.7, "mean_ang": 2.758}, "Si–Si": {"count": 0.2, "mean_ang": 2.78}}}, "before_the_slip_r2SCAN": {"a_ang": 3.978, "a_over_the_host's": 0.9957, "bonds_in_the_cell": {"Al–Al": {"count": 362.0, "mean_ang": 2.816}, "Al–Si": {"count": 68.0, "mean_ang": 2.797}, "Si–Si": {"count": 2.0, "mean_ang": 2.83}}, "cell_ang": [[8.438, -4.872, 0.0], [0.0, 9.744, 0.0], [0.0, 0.0, 13.78]], "atoms_ang": ["Al 1.411 0.814 1.150", "Al 2.816 3.246 1.148", "Al 4.238 0.796 1.130", "Al 5.622 3.244 1.145", "Al 7.007 0.794 1.134", "Al -0.002 8.122 1.148", "Al 1.409 5.681 1.149", "Al 2.833 -1.620 1.147", "Al 4.239 5.699 1.169", "Si 5.621 -1.610 1.142", "Al 7.012 -4.038 1.166", "Al -0.012 3.248 1.143", "Al 2.829 1.618 3.444", "Al 4.230 4.046 3.457", "Al 5.620 1.610 3.448", "Al 7.019 4.055 3.448", "Al -0.006 6.484 3.440", "Al 1.410 -0.817 3.447", "Al 2.833 6.493 3.449", "Al 4.242 -0.830 3.439", "Si 5.633 -3.244 3.459", "Al 7.013 -0.836 3.434", "Al -0.014 1.624 3.448", "Al 1.407 4.054 3.450", "Al 0.000 0.001 5.747", "Al 1.426 2.434 5.744", "Al 2.828 0.008 5.737", "Si 4.240 2.406 5.739", "Al 5.626 0.001 5.747", "Al 7.014 2.423 5.746", "Al -0.012 4.869 5.747", "Al 1.408 7.303 5.742", "Al 2.829 4.852 5.748", "Al 4.229 -2.437 5.740", "Al 5.621 4.864 5.733", "Al 7.029 -2.438 5.742", "Al 1.420 0.820 8.049", "Al 2.827 3.229 8.040", "Al 4.228 0.821 8.038", "Al 5.619 3.231 8.030", "Si 7.008 0.812 8.023", "Al -0.012 8.109 8.037", "Al 1.393 5.681 8.037", "Al 2.820 -1.618 8.037", "Al 4.222 5.681 8.040", "Al 5.631 -1.609 8.038", "Al 7.028 -4.060 8.040", "Al -0.006 3.259 8.040", "Si 2.827 1.616 10.350", "Al 4.213 4.047 10.336", "Al 5.617 1.616 10.331", "Al 7.022 4.058 10.332", "Al -0.018 6.491 10.323", "Al 1.413 -0.797 10.336", "Al 2.816 6.502 10.339", "Al 4.223 -0.790 10.334", "Al 5.624 -3.239 10.337", "Al 7.017 -0.791 10.328", "Al 0.008 1.631 10.340", "Al 1.408 4.050 10.329", "Al -0.005 0.012 12.638", "Al 1.411 2.438 12.621", "Al 2.827 0.010 12.626", "Al 4.221 2.432 12.622", "Si 5.610 0.020 12.613", "Al 7.020 2.432 12.628", "Al -0.022 4.873 12.627", "Al 1.405 7.310 12.627", "Al 2.813 4.878 12.637", "Al 4.237 -2.405 12.641", "Al 5.625 4.885 12.635", "Al 7.009 -2.400 12.638"]}, "run_times": ["r²SCAN relaxation of the perfect crystal, in the DFT code (1 atoms): 9 s on 8 vCPUs (AMD EPYC).", "r²SCAN relaxation and single point of the perfect alloy, in the DFT code, 3 runs (72 atoms): 217 to 367 s each on 16 vCPUs (AMD EPYC).", "r²SCAN relaxation and single point of the alloy, slipped on one plane, in the DFT code, 18 runs (72 atoms): 178 to 383 s each on 16 vCPUs (AMD EPYC).", "PBEsol search for the perfect crystal's volume, in the DFT code (1 atoms): 4 s on 8 vCPUs (AMD EPYC).", "PBEsol single points on r²SCAN's structures, in the DFT code, 7 runs (72 atoms): 79 to 111 s each on 16 vCPUs (AMD EPYC).", "RPBE search for the perfect crystal's volume, in the DFT code (1 atoms): 5 s on 8 vCPUs (AMD EPYC).", "RPBE single points on r²SCAN's structures, in the DFT code, 7 runs (72 atoms): 84 to 113 s each on 16 vCPUs (AMD EPYC)."]}